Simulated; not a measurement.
{"property": "local vibrational modes of a defect", "host": "quartz-type GeO₂", "formula": "GeO2", "defect": "F on a site of O paired with Si on a site of Ge", "symbol": "F_O–Si_Ge", "charge": "+1", "space_group_of_the_host": "P3_121", "series": ["Local modes of Si on a site of Ge paired with another defect, in quartz-type GeO₂", "Local modes of F_O–Si_Ge in quartz-type GeO₂, by charge", "Local modes of F_O–Si_Ge(+1) across hosts"], "method": "Every value is calculated by DFT, and not measured, in the plane-wave PAW program VASP 6.6.1, and is in the meta-GGA r²SCAN unless it's under another method's name. The cell has 72 sites, on the lattice of r²SCAN in our DFT code, with one mean-value k-point, a cutoff of 500 eV and the PAW files F_GW_new, Ge_d, O_GW_new and Si. Its charge has a uniform background, and its forces no correction for that. Each run began with a rough one in PBEsol, from neutral atoms, whose mismatch in charge can set off a BRMIX warning there. The form and spin that it starts from were the lowest at this charge in HSE06, in a search of many sites, shapes and spins in our DFT code, on an earlier build, in which this charge is stable for some Fermi levels. That leaves out states whose carrier spreads into the host's bands. Such a search misses a lower form in about 4% of cases. r²SCAN relaxed that start, and moved each light atom (Si#2 and F#1) by ±0.02 Å along three axes. The other force constants began as the perfect supercell's in r²SCAN, with guessed springs for new bonds. Those that a local mode needs were then calculated, by further moves along it, until at least 95% of it lay along calculated moves. That analysis is by our own code. To compare methods, the screened hybrid HSE06 and the GGAs PBEsol and RPBE were each set to relax the defect in that cell, and to move it there along the highest of those modes, up to three (only the highest of a degenerate set), allowing for a small change in their shape. All keep that one lattice. Each method's own would change its values. There is no dispersion term, spin–orbit coupling, temperature or zero-point expansion of the lattice.", "lab_check": "For modes of heavier atoms, r²SCAN passed a check against 45 measured lines in semiconductors, with none in an oxide. It found no mode for one. Its harmonic values of the rest were 2.0% off on average and 9% at worst, and its changes between defects in one host were 8% off, with the right sign in 269 of the 270 that were over 3%. HSE06 was about 2% off, and PBEsol and RPBE 3 to 4% too low. Over both H and heavier atoms, 45 isotope shifts were 4.6% off. Most of the measured lines were read in abstracts, reviews and tables, and no mode in a gap of the host's bands was among them.", "known_error": "In 95 defects in oxides, nitrides and other crystals with wide gaps, a cell of about twice this size changed local modes by 0.5% on average and 2.6% at most, but for one that relaxed otherwise. A 2×2×2 k-mesh changed those of about 120 defects by 0.2% on average and 3% at most. Harder PAW files at 950 eV changed 115 defects' modes by 0.5% on average and 7% at most. Moving every atom changed three defects' by at most 0.2%. A mode near a band's edge can count as local in one cell and not in another, and one can be missed if it's weakly localised, above all in a gap, or if it lies mostly on a displaced neighbour. Under 1,000 cm⁻¹ HSE06's values, which come from its forces, are now and then rough. ", "definitions": "A local mode here lies outside the perfect crystal's phonon bands (over 1% above their top, or in a gap and 2.5% clear of them), and has at least 30% of its kinetic energy on the light atoms and their neighbours. The defect's other atoms may have modes of their own, which are given apart, and only where they were calculated and lie over 2% above the bands. The point group is that of the atoms within about 3 Å of the defect, to 0.05 Å. Modes that it makes degenerate are given as one, at their mean, since the cell's shape and its k-points can split them, and can lower the point group too. Wavenumbers are harmonic unless they're called anharmonic, and are for each element's commonest isotope. Whether a mode shows in infrared absorption or Raman scattering isn't calculated. A light atom's force constants and own wavenumbers are with every other atom held, along its three principal axes, and aren't lines of a spectrum. Its quartiles are those of the wavenumbers among which its kinetic energy along that axis is shared once all atoms move. Inside the host's bands these are rough, since they rest mostly on the perfect crystal's force constants, and are no sharp lines. A small v is a vacancy.", "notes": ["The perfect host's force constants were calculated with the PAW file Ge_d_GW in place of Ge_d."], "structure_in_r²SCAN": {"shape": "One F lies on a 2-fold site of O, with 1 Si at 1.59 Å, 8 O at 2.55 to 3.23 Å and 1 Ge at 3.18 Å. One Ge lies between the sites, with 4 O at 1.71 to 1.96 Å. One Si lies on a 4-fold site of Ge, with 1 F at 1.59 Å and 3 O at 1.62 Å. A 4-fold site of Ge is empty, 1.93 Å from the F, 1.26 Å from the Ge and 3.25 Å from the Si.", "point_group": "C1", "atoms_Å": {"F#1": "0.000 0.000 0.000", "Si#2": "-1.499 -0.218 0.473", "O#3": "-2.082 1.212 0.954", "O#4": "-2.271 -0.810 -0.824", "O#5": "-1.558 -1.243 1.727", "O#6": "0.916 0.418 2.826", "O#7": "0.441 -2.961 0.892", "O#8": "1.111 0.393 -2.915", "Ge#9": "1.899 -1.028 -2.335", "O#10": "2.873 -1.086 -0.931", "Ge#11": "-3.903 -0.658 -1.401", "Ge#12": "-3.049 1.728 2.316", "Ge#13": "3.588 -0.232 0.434", "Ge#14": "-0.562 -2.565 2.272"}, "largest_force_left_eV/Å": 0.009}, "electrons_in_r²SCAN": {"net_spin_μB": 0, "least_gap_within_one_spin_at_the_k_point_eV": 4.32, "energies_of_other_net_spins_above_it_unrelaxed_eV": {"2 μB": 4.38}}, "top_of_the_host's_phonon_bands_in_r²SCAN": "985 cm⁻¹, from the force constants of a perfect cell of 126 sites. Those lack the long-range field of the longest longitudinal optical waves, which may lie higher, or in a gap. Without that field a gap among the optical bands can also close, and a mode in it then isn't listed.", "local_modes": [{"r²SCAN_wavenumber_cm⁻¹": 1041, "degeneracy": 1, "lies": "6% above the host's phonon bands, but so near them that the longest longitudinal optical waves, which the cell lacks, may reach it", "shares_of_its_kinetic_energy": {"O#4": 0.29, "Si#2": 0.24, "O#5": 0.19, "O#3": 0.14}, "moves_for_a_longest_of_1": {"F#1": "0.07 0.03 -0.01", "Si#2": "0.06 0.16 0.66", "O#3": "0.31 -0.51 -0.35", "O#4": "-0.70 -0.21 -0.68", "O#5": "-0.17 0.60 -0.52", "O#6": "0.02 0.04 -0.02", "O#7": "0.10 -0.12 -0.11"}, "changes_of_bonds_with_those_moves": {"F#1–Si#2": 0.19, "Si#2–O#3": -0.98, "Si#2–O#5": -1.19, "Si#2–O#4": 1.57, "F#1–O#4": 0.98, "F#1–O#3": -0.56, "F#1–O#5": -0.46, "F#1–O#7": 0.11}, "direction_of_Si#2's_move": "14° from the c axis", "isotopes_in_r²SCAN": [{"change": "³⁰Si in place of ²⁸Si at Si#2", "wavenumber_cm⁻¹": 1033, "shift_cm⁻¹": -8.1}], "by_method_cm⁻¹": {"r²SCAN": 1041, "HSE06": 1063, "PBEsol": 1012, "RPBE": 992}, "methods'_range_as_%_of_their_mean": 7.0}, {"r²SCAN_wavenumber_cm⁻¹": 1034, "degeneracy": 1, "lies": "5% above the host's phonon bands, but so near them that the longest longitudinal optical waves, which the cell lacks, may reach it", "shares_of_its_kinetic_energy": {"O#3": 0.36, "O#5": 0.26, "Si#2": 0.23}, "moves_for_a_longest_of_1": {"Si#2": "0.18 -0.57 0.11", "O#3": "-0.47 0.72 0.52", "O#5": "-0.19 0.63 -0.53", "O#6": "0.02 0.05 -0.03", "O#7": "0.12 -0.15 -0.12"}, "changes_of_bonds_with_those_moves": {"Si#2–O#3": 1.49, "Si#2–O#5": -1.23, "F#1–O#3": 0.88, "F#1–O#5": -0.55, "F#1–O#7": 0.12}, "direction_of_Si#2's_move": "80° from the c axis", "isotopes_in_r²SCAN": [{"change": "³⁰Si in place of ²⁸Si at Si#2", "wavenumber_cm⁻¹": 1026, "shift_cm⁻¹": -7.8}], "by_method_cm⁻¹": {"r²SCAN": 1034, "HSE06": 1058, "PBEsol": 1005, "RPBE": 984}, "methods'_range_as_%_of_their_mean": 7.2}, {"r²SCAN_wavenumber_cm⁻¹": 1028, "degeneracy": 1, "lies": "4% above the host's phonon bands, but so near them that the longest longitudinal optical waves, which the cell lacks, may reach it", "shares_of_its_kinetic_energy": {"O#4": 0.4, "O#5": 0.23, "O#3": 0.17, "Si#2": 0.12}, "moves_for_a_longest_of_1": {"F#1": "-0.15 -0.03 0.06", "Si#2": "0.39 0.11 -0.04", "O#3": "-0.32 0.45 0.34", "O#4": "-0.74 -0.19 -0.65", "O#5": "0.17 -0.56 0.49", "O#6": "-0.01 -0.04 0.05", "O#7": "-0.03 0.03 0.04", "O#10": "0.04 0.01 0.04", "Ge#11": "0.07 -0.01 0.03", "Ge#12": "0.03 -0.02 -0.04", "Ge#14": "-0.03 0.05 -0.02"}, "changes_of_bonds_with_those_moves": {"F#1–Si#2": -0.57, "Si#2–O#3": 0.67, "Si#2–O#5": 0.84, "Si#2–O#4": 1.14, "F#1–O#4": 0.8, "F#1–O#3": 0.46, "F#1–O#5": 0.34, "F#1–O#8": 0.14, "F#1–Ge#9": 0.12}, "isotopes_in_r²SCAN": [{"change": "³⁰Si in place of ²⁸Si at Si#2", "wavenumber_cm⁻¹": 1024, "shift_cm⁻¹": -3.8}], "by_method_cm⁻¹": {"r²SCAN": 1028, "HSE06": 1048, "PBEsol": 996, "RPBE": 976}, "methods'_range_as_%_of_their_mean": 7.2}, {"r²SCAN_wavenumber_cm⁻¹": 668, "degeneracy": 1, "lies": "in the gap between the host's phonon bands, from 613 to 855 cm⁻¹", "shares_of_its_kinetic_energy": {"Si#2": 0.33, "O#4": 0.31, "Ge#11": 0.1, "O#3": 0.09, "Ge#12": 0.05, "O#5": 0.05}, "moves_for_a_longest_of_1": {"F#1": "0.10 0.14 0.12", "Si#2": "-0.11 -0.44 -0.63", "O#3": "0.33 0.01 -0.42", "O#4": "-0.88 0.43 0.20", "O#5": "-0.21 0.26 0.18", "O#6": "-0.04 -0.01 -0.03", "O#7": "-0.01 -0.04 0.06", "Ge#11": "0.25 -0.04 0.08", "Ge#12": "-0.11 0.06 0.13", "Ge#14": "0.05 -0.06 0.00"}, "changes_of_bonds_with_those_moves": {"Si#2–O#3": 0.3, "Si#2–O#5": 0.18, "Si#2–O#4": -0.61, "F#1–O#4": 0.76, "F#1–O#3": -0.44, "F#1–O#5": 0.16, "F#1–O#6": -0.21, "F#1–O#7": 0.14}, "direction_of_Si#2's_move": "36° from the c axis", "isotopes_in_r²SCAN": [{"change": "³⁰Si in place of ²⁸Si at Si#2", "wavenumber_cm⁻¹": 661, "shift_cm⁻¹": -7.5}, {"change": "¹⁸O in place of ¹⁶O at O#4", "wavenumber_cm⁻¹": 656, "shift_cm⁻¹": -12.2}]}, {"r²SCAN_wavenumber_cm⁻¹": 661, "degeneracy": 1, "lies": "in the gap between the host's phonon bands, from 613 to 855 cm⁻¹", "shares_of_its_kinetic_energy": {"Si#2": 0.32, "O#3": 0.24, "O#5": 0.19, "Ge#14": 0.09, "Ge#12": 0.06}, "moves_for_a_longest_of_1": {"F#1": "0.15 -0.10 0.03", "Si#2": "-0.18 0.71 -0.46", "O#3": "-0.38 -0.40 0.83", "O#4": "-0.21 -0.13 0.10", "O#5": "-0.70 0.52 0.11", "O#6": "-0.04 0.00 -0.04", "O#8": "0.05 0.01 0.00", "Ge#11": "0.07 0.00 0.03", "Ge#12": "0.12 -0.04 -0.19", "Ge#14": "0.18 -0.20 0.10"}, "changes_of_bonds_with_those_moves": {"Si#2–O#3": -0.52, "Si#2–O#5": 0.58, "Si#2–O#4": -0.12, "F#1–O#4": 0.31, "F#1–O#3": 0.58, "F#1–O#5": 0.27, "F#1–O#6": -0.11, "F#1–O#7": -0.1, "F#1–Ge#9": -0.11}, "direction_of_Si#2's_move": "58° from the c axis", "isotopes_in_r²SCAN": [{"change": "³⁰Si in place of ²⁸Si at Si#2", "wavenumber_cm⁻¹": 654, "shift_cm⁻¹": -7.1}]}, {"r²SCAN_wavenumber_cm⁻¹": 412, "degeneracy": 1, "lies": "in the gap between the host's phonon bands, from 330 to 444 cm⁻¹", "shares_of_its_kinetic_energy": {"O#4": 0.17, "O#3": 0.14, "Si#2": 0.12, "O#10": 0.12, "Ge#9": 0.09, "Ge#13": 0.07, "F#1": 0.06, "O#5": 0.05}, "moves_for_a_longest_of_1": {"F#1": "0.34 0.11 -0.41", "Si#2": "0.52 -0.07 0.35", "O#3": "-0.70 -0.54 -0.13", "O#4": "-0.35 0.62 0.71", "O#5": "-0.42 -0.29 0.08", "O#6": "-0.02 -0.02 -0.04", "O#7": "0.03 0.07 -0.02", "O#8": "0.30 -0.10 0.01", "Ge#9": "0.16 0.03 0.29", "O#10": "-0.12 0.81 -0.02", "Ge#11": "-0.04 -0.02 -0.02", "Ge#12": "0.04 0.02 -0.05", "Ge#13": "-0.10 -0.14 -0.23", "Ge#14": "-0.06 0.10 -0.01"}, "changes_of_bonds_with_those_moves": {"Si#2–O#3": -0.11, "Si#2–O#4": -0.12, "F#1–O#3": 0.63, "F#1–O#5": 0.96, "F#1–O#6": 0.22, "F#1–O#7": 0.11, "F#1–O#8": -0.43, "F#1–Ge#9": -0.6}, "isotopes_in_r²SCAN": [{"change": "³⁰Si in place of ²⁸Si at Si#2", "wavenumber_cm⁻¹": 411, "shift_cm⁻¹": -1.1}]}, {"r²SCAN_wavenumber_cm⁻¹": 409, "degeneracy": 1, "lies": "in the gap between the host's phonon bands, from 330 to 444 cm⁻¹", "shares_of_its_kinetic_energy": {"O#10": 0.19, "Ge#9": 0.13, "O#4": 0.1, "Ge#13": 0.1, "O#3": 0.08, "Si#2": 0.08, "F#1": 0.04, "O#5": 0.03, "O#8": 0.03}, "moves_for_a_longest_of_1": {"F#1": "0.24 0.09 -0.31", "Si#2": "0.40 -0.08 0.27", "O#3": "-0.50 -0.41 -0.08", "O#4": "-0.24 0.44 0.51", "O#5": "-0.33 -0.20 0.09", "O#6": "-0.17 0.00 -0.08", "O#7": "0.02 -0.02 0.06", "O#8": "-0.37 0.11 -0.05", "Ge#9": "-0.21 -0.03 -0.31", "O#10": "0.19 -0.98 0.01", "Ge#12": "0.05 0.01 -0.04", "Ge#13": "0.13 0.15 0.26", "Ge#14": "-0.03 0.08 -0.03"}, "changes_of_bonds_with_those_moves": {"F#1–O#3": 0.45, "F#1–O#5": 0.74, "F#1–O#7": 0.18, "F#1–O#8": -0.45, "F#1–Ge#9": -0.23}, "isotopes_in_r²SCAN": [{"change": "³⁰Si in place of ²⁸Si at Si#2", "wavenumber_cm⁻¹": 407, "shift_cm⁻¹": -1.8}]}, {"r²SCAN_wavenumber_cm⁻¹": 377, "degeneracy": 1, "lies": "in the gap between the host's phonon bands, from 330 to 444 cm⁻¹", "shares_of_its_kinetic_energy": {"O#3": 0.29, "O#5": 0.23, "O#4": 0.13, "Si#2": 0.13, "F#1": 0.04, "Ge#14": 0.04, "Ge#12": 0.03}, "moves_for_a_longest_of_1": {"F#1": "0.11 -0.30 0.03", "Si#2": "-0.03 0.50 -0.01", "O#3": "-0.22 0.73 -0.65", "O#4": "-0.32 -0.21 0.54", "O#5": "-0.09 -0.45 -0.77", "O#6": "-0.05 -0.02 -0.04", "O#7": "-0.14 -0.08 -0.04", "Ge#11": "0.07 0.01 0.00", "Ge#12": "-0.01 -0.12 0.08", "Ge#14": "0.08 -0.11 0.09"}, "changes_of_bonds_with_those_moves": {"F#1–O#4": 0.19, "F#1–O#3": 0.5, "F#1–O#5": -0.34, "F#1–O#7": -0.27, "F#1–Ge#9": -0.15}, "isotopes_in_r²SCAN": [{"change": "³⁰Si in place of ²⁸Si at Si#2", "wavenumber_cm⁻¹": 375, "shift_cm⁻¹": -1.7}]}, {"r²SCAN_wavenumber_cm⁻¹": 339, "degeneracy": 1, "lies": "in the gap between the host's phonon bands, from 330 to 444 cm⁻¹, but so near them that the longest longitudinal optical waves, which the cell lacks, may reach it", "shares_of_its_kinetic_energy": {"O#4": 0.21, "F#1": 0.12, "Si#2": 0.09, "Ge#12": 0.07, "O#5": 0.05, "Ge#11": 0.04, "O#3": 0.03, "Ge#14": 0.03}, "moves_for_a_longest_of_1": {"F#1": "0.62 0.03 0.32", "Si#2": "0.36 -0.06 -0.35", "O#3": "0.15 -0.28 0.26", "O#4": "-0.22 -0.92 0.32", "O#5": "0.21 -0.12 -0.44", "O#6": "0.07 -0.01 0.02", "O#7": "-0.16 -0.21 0.06", "O#8": "0.10 0.04 0.14", "Ge#9": "-0.04 -0.11 -0.05", "O#10": "-0.11 0.19 0.00", "Ge#11": "-0.16 0.08 -0.09", "Ge#12": "-0.12 0.22 0.10", "Ge#14": "-0.09 0.16 0.02"}, "changes_of_bonds_with_those_moves": {"F#1–O#4": 1.05, "F#1–O#3": 0.21, "F#1–O#5": -0.19, "F#1–O#6": -0.46}, "isotopes_in_r²SCAN": [{"change": "³⁰Si in place of ²⁸Si at Si#2", "wavenumber_cm⁻¹": 338, "shift_cm⁻¹": -1.1}, {"change": "¹⁸O in place of ¹⁶O at O#4", "no_value": "It then mixes with other modes, or no longer counts as local."}]}], "light_atoms_in_r²SCAN": [{"atom": "Si#2", "neighbours_Å": {"F#1": 1.586, "O#3": 1.617, "O#5": 1.621, "O#4": 1.621}, "principal_axes": [{"axis": "-0.73 0.34 0.60", "force_constant_eV/Å²": 49.7, "own_wavenumber_cm⁻¹": 695, "quartiles_cm⁻¹": [300, 670, 900]}, {"axis": "0.62 -0.05 0.78", "force_constant_eV/Å²": 47.2, "own_wavenumber_cm⁻¹": 677, "quartiles_cm⁻¹": [410, 660, 890]}, {"axis": "-0.29 -0.94 0.17", "force_constant_eV/Å²": 45.7, "own_wavenumber_cm⁻¹": 666, "quartiles_cm⁻¹": [250, 660, 890]}]}, {"atom": "F#1", "neighbours_Å": {"Si#2": 1.586, "O#4": 2.548, "O#3": 2.591, "O#5": 2.637, "O#6": 3.001, "O#7": 3.124, "O#8": 3.144, "Ge#9": 3.181}, "principal_axes": [{"axis": "-0.95 -0.14 0.29", "force_constant_eV/Å²": 33.9, "own_wavenumber_cm⁻¹": 696, "quartiles_cm⁻¹": [340, 880, 890]}, {"axis": "-0.26 -0.23 -0.94", "force_constant_eV/Å²": 3.79, "own_wavenumber_cm⁻¹": 233, "quartiles_cm⁻¹": [150, 190, 240]}, {"axis": "-0.20 0.96 -0.18", "force_constant_eV/Å²": 3.19, "own_wavenumber_cm⁻¹": 214, "quartiles_cm⁻¹": [120, 160, 240]}]}], "bonds_by_method_Å": {"F#1–Si#2": {"r²SCAN": 1.586, "HSE06": 1.582, "PBEsol": 1.595, "RPBE": 1.604}}, "host_crystal": {"primitive_cell_Å": ["4.9873 0.0000 0.0000", "-2.4936 4.3191 0.0000", "0.0000 0.0000 5.6746"], "supercell_matrices": {"72 sites": [[-1, -2, -1], [1, 2, -1], [2, 0, 1]]}}, "run_times": ["r²SCAN relaxation, force constants and local modes, in VASP, in the small cell (72 atoms): 12,748 s on 16 vCPUs (AMD EPYC).", "HSE06 relaxation and displacements, in VASP, in the small cell (72 atoms): 6,139 s on 32 vCPUs (AMD EPYC).", "PBEsol relaxation and displacements, in VASP, in the small cell (72 atoms): 833 s on 16 vCPUs (AMD EPYC).", "RPBE relaxation and displacements, in VASP, in the small cell (72 atoms): 1,154 s on 16 vCPUs (AMD EPYC).", "r²SCAN single point at another spin, in VASP, in the small cell (72 atoms): 337 s on 16 vCPUs (AMD EPYC)."]}